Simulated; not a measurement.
{"material": "P4/nmm Ta₂Se(001) on Pmn2₁ AgCd₂GaS₄(100)", "family": "metals on semiconductors and insulators", "design": {"substrate": "AgCd2GaS4", "film": "Ta2Se", "fit": 1}, "method": "One abrupt interface between two stoichiometric slabs in vacuum, at 0 K, with the film strained to the substrate. Indices are on the axes of each space group's standard setting. Each crystal was relaxed beforehand in r²SCAN+rVV10 in VASP. The learned potential PET-MAD ranked its faces and endings, and with D3 chose the arrangement, and but for magnetic metals and some other magnets set the film's thinning and inner displacements and each slab's far face, which DFT holds as they are. r²SCAN+rVV10 in our DFT code (PAW, 480 eV, dipole correction) relaxed up to 6 Å on each side of the interface, and the same atoms of each slab alone, for up to three pairs of endings. The values are those of the pair with the highest work of separation less the cost of its two cuts, which is the potential's less what the bare slabs gain in DFT. Band edges are those of the unstrained bulk crystals in HSE06, plus any spin–orbit shift from r²SCAN in VASP, lined up by the atoms' potentials in each slab's middle, and followed to the interface along any field there.", "check_against_measurements": {"summary": "The barriers were compared with published measurements on 249 pairs, whatever face was measured and with a pair's two barriers related by its measured gap, and were 0.45 eV off for electrons and 0.53 for holes (root mean square), with the largest misses on wide gaps. Their differences between two substrates under one metal beat predicting none, though for electrons only narrowly without the gaps of over 5 eV, but those between two metals on one substrate didn't: they were 0.44 eV off against 0.38, though 70% of those measured at 0.2 eV or more had the right sign. The works were compared with those of 62 pairs, mostly from liquid drops on ceramics or glass and then raised by 28% (the median by which the solid metals' calculated surface energies exceed their liquids' measured surface tensions), and were 0.76 J/m² too high on average, most of all on nitrides, SiC and diamond, and their differences were worse than predicting none (1.04 against 0.54 J/m²). The dipole is unchecked. Where two metals' barriers were calculated to differ by 0.65 eV or more, the measured difference was typically a third of that, so a ranking of metals is the calculation's, and may not hold in real contacts. The 25 electron barriers that were calculated at 0.6 eV or less, with 1.5 eV or more for holes, were 0.5 eV too low on average. About a fifth of the library was added after this comparison: most of its magnets, ordered alloys and semimetals, every crystal of over 24 atoms, and those with Pr, Nd or a noble gas. Eleven electron barriers with those metals, seven of them Cr's, were then 0.77 eV off, or 0.43 without Cr on BN, which was 2.2 eV too low. Three more were stopped unfinished.", "properties": {"electron barrier": {"bar": "missed, with an error in a change of substrate of 0.63 eV, against a bar of 0.40 and 1.31 for predicting no change", "least_change_taken_as_resolved": "0.65 eV"}, "hole barrier": {"bar": "missed, with an error in a change of substrate of 0.80 eV, against a bar of 0.40 and 1.71 for predicting no change", "least_change_taken_as_resolved": "0.8 eV"}}, "failed": {"a barrier's change between two metals on one substrate": "an error of 0.44 eV, against a bar of 0.40 and 0.38 for predicting no change", "work of separation": "an error in a change of 1.04 J/m², against a bar of 0.45 and 0.54 for predicting no change"}}, "known_limit": "Against measurements of liquid metals on crystals with a gap, this method's works of separation did worse than predicting no change. They are those of ideal, clean faces, and can be many times the measured ones, above all on diamond, SiC and nitrides.", "warnings": ["Nothing tests how far the two crystals would react in time, or whether this interface could be grown. Other faces, endings or oxygen contents can give very different values."], "caution": "Some of these results are doubtful; see the notes after them.", "substrate": {"formula": "AgCd2GaS4", "space_group": "Pmn2_1", "lattice_lengths_A": [8.135, 6.902, 6.609], "face": "(100)", "cells_in_the_ending": 1, "outer_planes_before_relaxing": "Cd₂S₂, AgGaS₂ at 2.2 Å", "on_the_relaxed_bare_face": "each element's outermost atom lies at a depth of 0.0 Å for S, 0.9 Å for Cd, 2.3 Å for Ag and 2.4 Å for Ga", "hse06_gap_eV": 2.23, "r2scan_rvv10_gap_without_spin_orbit_coupling_eV": 1.56, "spin_orbit_coupling_included": true, "bare_ionisation_energy_eV": 6.57, "bare_electron_affinity_eV": 4.34}, "film": {"formula": "Ta2Se", "space_group": "P4/nmm", "lattice_lengths_A": [3.366, 3.366, 9.98], "face": "(001)", "cells_in_the_ending": 1, "outer_planes_before_relaxing": "Se, Ta at 1.2 Å, Ta at 2.8 Å", "on_the_relaxed_bare_face": "each element's outermost atom lies at a depth of 0.0 Å for Se and 1.2 Å for Ta", "note": "The lattice lengths are the unstrained crystal's, and the bare levels the strained film's.", "bare_work_function_eV": 3.78}, "fit": "4 cells of Ta₂Se(001) on 1 of AgCd₂GaS₄(100), with [010] along [001], in 45.6 Å² and 96 atoms; the film is strained by +2.5% and −1.8% in the plane and +0.1% along its normal", "values": {"electron_barrier_eV": -0.02, "hole_barrier_eV": 2.24, "work_of_separation_J_per_m2": 0.33, "shortest_distance_across_A": 3.49, "interface_dipole_eV": -0.54}, "standard_errors": {"work_of_separation_J_per_m2": 0.01, "electron_barrier_eV": 0.2, "hole_barrier_eV": 0.2, "interface_dipole_eV": 0.2, "shortest_distance_across_A": 0.03}, "definitions": {"electron_barrier_eV": "The substrate's conduction edge less the Fermi level.", "hole_barrier_eV": "The Fermi level less the substrate's valence edge.", "work_of_separation_J_per_m2": "The energy to part the interface into two relaxed slabs, with the film still strained.", "shortest_distance_across_A": "The shortest distance between an atom of the substrate and one of the film.", "interface_dipole_eV": "How far joining raises the film's levels against the substrate's, from where a common vacuum level puts them.", "standard_errors": "Rough allowances for tied endings, a field in a slab, charge in r²SCAN's bands or a semimetal's gap on the k-mesh. They aren't statistical, and leave out the method's own error."}, "search": ["the learned potential PET-MAD, with D3's dispersion, relaxed 32 placings of 2 pairs of endings, and has a work of separation of 0.40 J/m² for this one", "AgCd₂GaS₄ ends, before relaxing and in one cell of its face, in Cd₂S₂, AgGaS₂ at 2.2 Å", "Ta₂Se ends, before relaxing and in one cell of its face, in Se, Ta at 1.2 Å, Ta at 2.8 Å"], "other_endings": ["in the same DFT with AgCd₂GaS₄ ending in AgGaS₂, Cd₂S₂ at 2.0 Å, which ranks 0.03 J/m² behind: electron barrier −0.08 eV, hole barrier 2.30 eV, dipole −0.52 eV and work of separation 0.31 J/m², with a bare ionisation energy of 6.60 eV for AgCd₂GaS₄ and Se–S nearest across (its joined cell's furthest atom, of Ag, moved 0.69 Å; less sure, for charge in r²SCAN's own bands and a negative barrier)", "another pair of endings ties with the first, in this ranking or in the potential's alone, so its values could have come first"], "bonding": "shortest distance across 3.49 Å (Se–Cd, the film's atom first); contacts within 1.17 times their covalent radii and 0.7 Å of both atoms' shortest: none", "structure": {"cell_A": [[6.609, 0.0, 0.0], [0.0, 6.902, 0.0], [0.0, 0.0, 56.0]], "symbols": "Ag Ga S S S Cd Cd S Ag Ga S S S Cd Cd S Ag Ga S S S Cd Cd S Ag Ga S S S Cd Cd S Ag Ga S S S Cd Cd S Ag Ga S S S Cd Cd S Se Ta Ta Ta Ta Se Se Ta Ta Ta Ta Se Se Ta Ta Ta Ta Se Se Ta Ta Ta Ta Se Se Ta Ta Ta Ta Se Se Ta Ta Ta Ta Se Se Ta Ta Ta Ta Se Se Ta Ta Ta Ta Se", "substrate_atoms": 48, "positions_from_the_learned_potential_A": [[3.53, 6.31, 7.43], [0.28, 0.88, 7.45], [5.91, 5.94, 6.82], [2.26, 1.44, 6.72], [5.86, 2.23, 8.9], [0.03, 4.65, 8.85], [3.3, 2.23, 8.87], [2.57, 4.67, 9.1], [0.05, 1.03, 11.06], [3.32, 5.68, 11.0], [2.58, 0.95, 10.97], [5.6, 5.62, 10.97], [2.57, 4.67, 12.89], [3.33, 2.24, 13.0], [0.03, 4.66, 13.05], [5.87, 2.24, 13.16], [3.31, 5.79, 15.06], [0.01, 1.21, 15.06], [5.85, 5.97, 15.06], [2.29, 1.23, 15.06], [5.87, 2.24, 16.96], [0.03, 4.66, 17.07], [3.33, 2.24, 17.12], [2.57, 4.67, 17.23], [0.01, 1.11, 19.13], [3.32, 5.69, 19.13], [2.54, 0.93, 19.13], [5.59, 5.68, 19.13], [2.57, 4.67, 21.02], [3.33, 2.24, 21.14], [0.03, 4.66, 21.18], [5.87, 2.24, 21.3], [3.31, 5.79, 23.2], [0.01, 1.21, 23.2], [5.85, 5.97, 23.2], [2.29, 1.23, 23.2], [5.88, 2.26, 25.09], [0.05, 4.7, 25.19], [3.33, 2.21, 25.24], [2.59, 4.64, 25.38], [6.59, 1.22, 27.26], [3.37, 5.66, 27.27], [2.56, 0.9, 27.28], [5.66, 5.66, 27.32], [2.64, 4.65, 29.18], [3.73, 2.41, 28.9], [0.25, 4.04, 28.79], [6.0, 1.92, 29.6], [5.95, 1.83, 49.28], [4.3, 0.1, 48.08], [5.96, 1.83, 46.48], [4.3, 0.1, 44.96], [5.96, 1.83, 43.33], [4.3, 0.1, 42.12], [5.96, 1.83, 39.33], [4.3, 0.1, 38.12], [5.96, 1.83, 36.49], [4.31, 0.1, 34.97], [5.96, 1.81, 33.36], [4.3, 0.1, 32.14], [2.65, 1.83, 49.28], [1.0, 0.1, 48.08], [2.65, 1.83, 46.48], [1.0, 0.1, 44.96], [2.65, 1.83, 43.33], [1.0, 0.1, 42.12], [2.65, 1.83, 39.33], [1.0, 0.1, 38.12], [2.65, 1.83, 36.49], [1.0, 0.1, 34.97], [2.65, 1.82, 33.37], [1.0, 0.1, 32.14], [5.95, 5.28, 49.28], [4.3, 3.55, 48.08], [5.96, 5.28, 46.48], [4.3, 3.55, 44.96], [5.96, 5.28, 43.33], [4.3, 3.55, 42.12], [5.96, 5.28, 39.33], [4.3, 3.55, 38.12], [5.96, 5.28, 36.49], [4.31, 3.55, 34.98], [5.95, 5.28, 33.37], [4.3, 3.56, 32.19], [2.65, 5.28, 49.28], [1.0, 3.55, 48.08], [2.65, 5.28, 46.48], [1.0, 3.55, 44.96], [2.65, 5.28, 43.33], [1.0, 3.55, 42.12], [2.65, 5.28, 39.33], [1.0, 3.55, 38.12], [2.65, 5.28, 36.49], [1.0, 3.55, 34.98], [2.65, 5.29, 33.38], [1.01, 3.56, 32.19]], "relaxed_positions_A": [[3.53, 6.31, 7.43], [0.28, 0.88, 7.45], [5.91, 5.94, 6.82], [2.26, 1.44, 6.72], [5.86, 2.23, 8.9], [0.03, 4.65, 8.85], [3.3, 2.23, 8.87], [2.57, 4.67, 9.1], [0.05, 1.03, 11.06], [3.32, 5.68, 11.0], [2.58, 0.95, 10.97], [5.6, 5.62, 10.97], [2.57, 4.67, 12.89], [3.33, 2.24, 13.0], [0.03, 4.66, 13.05], [5.87, 2.24, 13.16], [3.31, 5.79, 15.06], [0.01, 1.21, 15.06], [5.85, 5.97, 15.06], [2.29, 1.23, 15.06], [5.87, 2.24, 16.96], [0.03, 4.66, 17.07], [3.33, 2.24, 17.12], [2.57, 4.67, 17.23], [0.01, 1.11, 19.13], [3.32, 5.69, 19.13], [2.54, 0.93, 19.13], [5.59, 5.68, 19.13], [2.57, 4.67, 21.02], [3.33, 2.24, 21.14], [0.03, 4.66, 21.18], [5.87, 2.24, 21.3], [3.31, 5.79, 23.2], [0.01, 1.21, 23.2], [5.85, 5.97, 23.2], [2.29, 1.23, 23.2], [5.87, 2.26, 25.07], [0.04, 4.69, 25.2], [3.32, 2.2, 25.27], [2.58, 4.64, 25.36], [6.57, 1.2, 27.24], [3.34, 5.65, 27.27], [2.54, 0.89, 27.29], [5.63, 5.66, 27.3], [2.61, 4.66, 29.17], [3.67, 2.38, 28.98], [0.2, 4.08, 28.85], [5.98, 1.91, 29.56], [5.97, 1.83, 49.34], [4.32, 0.1, 48.14], [5.98, 1.83, 46.54], [4.32, 0.1, 45.02], [5.97, 1.83, 43.4], [4.32, 0.1, 42.19], [5.98, 1.83, 39.39], [4.32, 0.1, 38.18], [5.97, 1.83, 36.56], [4.32, 0.1, 35.02], [5.98, 1.82, 33.4], [4.32, 0.1, 32.17], [2.67, 1.83, 49.34], [1.01, 0.1, 48.14], [2.67, 1.83, 46.54], [1.02, 0.1, 45.02], [2.67, 1.83, 43.4], [1.02, 0.1, 42.19], [2.67, 1.83, 39.39], [1.02, 0.1, 38.18], [2.67, 1.83, 36.56], [1.02, 0.1, 35.02], [2.67, 1.82, 33.4], [1.02, 0.09, 32.17], [5.97, 5.28, 49.34], [4.32, 3.55, 48.14], [5.98, 5.28, 46.54], [4.32, 3.55, 45.02], [5.97, 5.28, 43.4], [4.32, 3.55, 42.19], [5.98, 5.28, 39.39], [4.32, 3.55, 38.18], [5.97, 5.28, 36.56], [4.32, 3.55, 35.03], [5.97, 5.29, 33.41], [4.32, 3.56, 32.2], [2.67, 5.28, 49.34], [1.01, 3.55, 48.14], [2.67, 5.28, 46.54], [1.02, 3.55, 45.02], [2.67, 5.28, 43.4], [1.02, 3.55, 42.19], [2.67, 5.28, 39.39], [1.02, 3.55, 38.18], [2.67, 5.28, 36.56], [1.02, 3.55, 35.02], [2.67, 5.28, 33.41], [1.03, 3.56, 32.2]], "largest_force_eV_per_A": 0.023}, "notes_on_the_results": {"warnings": ["The Fermi level has reached r²SCAN's own conduction band, whose carriers hold it back, so the barriers are less sure. The edges are read just behind the relaxed atoms.", "A negative barrier's size isn't reliable, since the edges were corrected after the charge had settled, and the k-mesh misses the band's extremum. It means that there is little or no barrier, and that the other is about the gap."]}, "run_times": ["structure search with the learned potential PET-MAD and D3 (96 atoms): 190 s on 16 vCPUs (AMD EPYC).", "r²SCAN+rVV10 potentials and edges of a bulk crystal in our DFT code (16 atoms): 10 s on 16 vCPUs (AMD EPYC).", "HSE06 band edges of a bulk crystal in our DFT code (16 atoms): 14 s on 16 vCPUs (AMD EPYC).", "r²SCAN+rVV10 relaxation of a slab in our DFT code, 5 runs (48 to 96 atoms): 43 to 514 s each on 16 vCPUs (Intel Xeon).", "r²SCAN+rVV10 single point of a slab in our DFT code, 2 runs (96 atoms): 442 to 760 s each on 60 vCPUs (Intel Xeon).", "r²SCAN+rVV10 single point of a slab in our DFT code, 3 runs (48 atoms): 54 to 232 s each on 16 vCPUs (Intel Xeon)."]}